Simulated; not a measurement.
{"formula": "BaCu4P10", "space_group": "R3m", "property": "effective masses", "method": {"name": "r²SCAN without spin–orbit coupling or phonons, as the bare bands' conductivity masses, averaged over each edge's carriers at 300 K", "program": "The DFT code and BoltzTraP2 26.3.1"}, "notes": ["A carrier's mass is the harmonic mean over directions.", "The distance to the next band is the least at one k-point, among the states within 0.1 eV of the edge."], "caution": "Some of these results are doubtful; see the notes after them.", "values": {"electron_mass_mₑ": 0.22, "electron_masses_by_direction_mₑ": {"in the ab plane": 0.23, "along c": 0.21}, "electron_density_of_states_mass_mₑ": 0.2, "effective_density_of_conduction_states_at_300_K_per_cm3": 2.3e+18, "conduction_bottom_at": "Γ", "distance_to_the_next_conduction_band_eV": 0.89, "hole_mass_mₑ": 0.47, "hole_masses_by_direction_mₑ": {"in the ab plane": 0.4, "along c": 0.74}, "hole_density_of_states_mass_mₑ": 0.45, "effective_density_of_valence_states_at_300_K_per_cm3": 7.7e+18, "valence_top_at": "Γ", "distance_to_the_next_valence_band_eV": 0.1}, "structure": {"cell": {"a": 7.417, "c": 17.989}, "sites": [["Ba", "3a", 0, 0, 0], ["Cu", "3a", 0, 0, 0.4749], ["Cu", "9b", 0.21, 0.79, 0.9207], ["P", "3a", 0, 0, 0.6017], ["P", "9b", 0.166, 0.834, 0.8022], ["P", "9b", 0.1709, 0.8291, 0.435], ["P", "9b", 0.1727, 0.8273, 0.312]], "relaxed_in": "r²SCAN", "starting_structure": "a guess, made by putting other elements into another crystal's structure, and relaxing or resizing it with learned potentials"}, "ground_state": {"method": "r²SCAN", "program": "dft", "energy_above_hull_meV_per_atom": 15, "magnetic_order": "none"}, "notes_on_the_results": {"notes": ["The gap of these bands, 0.20 eV, is well under HSE06's with spin–orbit coupling, 0.70, so a light band's mass is probably too light.", "The remaining notes are on the crystal's structure and ground state.", "In r²SCAN, a gap as narrow as this crystal's is often half the real one, or less."], "on_the_method": {"known_error": "These bands' gap is far from HSE06's, which our tests don't cover, and a light band's mass can then be off by a factor of two or more."}}, "run_times": {"this_property": ["r²SCAN single point with band energies (15 atoms, 108 k-points, bands at 32 k-points): 22 s on 4 vCPUs (AMD EPYC).", "r²SCAN single point with band energies, 5 runs (15 atoms, 108 k-points): from 20 s (bands at 127 k-points) to 30 s (bands at 320 k-points) on 16 vCPUs (AMD EPYC), summing to 2.0 min.", "BoltzTraP2, band interpolation and Boltzmann transport (15 atoms, 7 bands, 542 irreducible k-points): 13 s on 4 vCPUs (AMD EPYC).", "Together these used 35 vCPU-minutes."]}}